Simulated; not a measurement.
{"series": "Paramagnetic pairs with Ta on a site of Zr in monoclinic ZrO₂, at the charge 0", "what_changes": "its partner (a small v is a vacancy)", "about": "These values are gathered from the members' own records, and the series may have further members that aren't given here. A pair of members is compared in the methods that have both. The methods disagree on it if two put it in opposite orders, each by more than any stated margin, and it's otherwise too close to tell if one is within that margin. Signs are counted likewise. A percentage is null where the mean size is within the margin. Agreement between methods doesn't show that they're right.", "quantities": [{"quantity": "the principal hyperfine coupling of ¹⁷O, for the shell and along the axis where it's largest in HSE06, in MHz", "methods_and_checks": ["These are calculated by DFT in VASP, in HSE06, a dielectric-dependent PBE0, r²SCAN and PBEsol, all at HSE06's static structure, with no spin–orbit coupling. Even in the hybrids, a small isotropic part can be off by tens of per cent or more for that reason, as each record's tests on radicals show. Each cell has one k-point. For the same spin density a coupling goes as 1/S. Against measured couplings, HSE06's median error in size was 7% for nuclei other than transition-metal guests' own, which passed our check, and 39% for those, which missed it: d³ and d⁵ ions were too small, and the d⁷ and d⁸ ions of Co, Ni and Cu too large."], "members": [{"member": "C_O, S = 1/2", "note": "on site 1 of O's 2 kinds (4 Zr at a mean 2.21 Å in the crystal); a small coupling of Zr is rough; never the lowest charge", "HSE06": -41.5, "DD-PBE0": -40.8, "r²SCAN": -43.8, "PBEsol": -37.2}, {"member": "Ca_Zr, S = 1/2", "note": "a small coupling of Zr is rough; never the lowest charge", "HSE06": -290.0, "DD-PBE0": -281.0, "r²SCAN": -309.0, "PBEsol": -185.0}, {"member": "Cl_O, S = 1", "note": "on site 2 of O's 2 kinds (3 Zr at a mean 2.09 Å in the crystal); a small coupling of Zr is rough; the PAW file's error in its metal's a is large", "HSE06": 6.49, "DD-PBE0": 6.36, "r²SCAN": 2.07, "PBEsol": 6.33}, {"member": "Ge_Zr, S = 1/2", "note": "a small coupling of Zr is rough; never the lowest charge", "HSE06": -93.6, "DD-PBE0": -92.7, "r²SCAN": -92.6, "PBEsol": -84.8}, {"member": "Hf_Zr, S = 1/2", "note": "a small coupling of Zr is rough; the PAW file's error in its metal's a is large", "HSE06": 8.6, "DD-PBE0": 8.16, "r²SCAN": 4.95, "PBEsol": 6.41}, {"member": "Mg_Zr, S = 1/2", "note": "a small coupling of Zr is rough; never the lowest charge", "HSE06": -299.0, "DD-PBE0": -291.0, "r²SCAN": -326.0, "PBEsol": -206.0}, {"member": "O_i, S = 1/2", "note": "a small coupling of Zr is rough; never the lowest charge", "HSE06": -249.0, "DD-PBE0": -241.0, "r²SCAN": -271.0, "PBEsol": -203.0}, {"member": "Si_Zr, S = 1/2", "note": "a small coupling of Zr is rough; never the lowest charge", "HSE06": -82.2, "DD-PBE0": -81.8, "r²SCAN": -82.7, "PBEsol": -78.3}, {"member": "Sr_Zr, S = 1/2", "note": "a small coupling of Zr is rough; never the lowest charge", "HSE06": -232.0, "DD-PBE0": -225.0, "r²SCAN": -251.0, "PBEsol": -187.0}, {"member": "v_O, S = 1/2", "note": "on site 1 of O's 2 kinds (4 Zr at a mean 2.21 Å in the crystal); a small coupling of Zr is rough; the PAW file's error in its metal's a is large", "HSE06": -8.43, "DD-PBE0": -8.31, "r²SCAN": -12.6, "PBEsol": -5.56}], "agreement": {"margin": 1.0, "all methods": {"on_each_member's_sign": {"agree": 10, "disagree": 0}, "on_each_pair's_order": {"agree": 42, "disagree": 2, "too_close_to_tell": 1}}, "DD-PBE0 against HSE06": {"on_each_member's_sign": {"agree": 10, "disagree": 0}, "on_each_pair's_order": {"agree": 45, "disagree": 0}, "mean_difference": 3.35, "mean_absolute_difference_as_percent_of_the_mean_size": 2.6, "mean_absolute_difference_in_changes_between_members_as_percent_of_their_mean_size": 3.0}, "r²SCAN against HSE06": {"on_each_member's_sign": {"agree": 10, "disagree": 0}, "on_each_pair's_order": {"agree": 45, "disagree": 0}, "mean_difference": -10.1, "mean_absolute_difference_as_percent_of_the_mean_size": 7.9, "mean_absolute_difference_in_changes_between_members_as_percent_of_their_mean_size": 8.0}, "PBEsol against HSE06": {"on_each_member's_sign": {"agree": 10, "disagree": 0}, "on_each_pair's_order": {"agree": 42, "disagree": 2, "too_close_to_tell": 1}, "mean_difference": 30.7, "mean_absolute_difference_as_percent_of_the_mean_size": 23.7, "mean_absolute_difference_in_changes_between_members_as_percent_of_their_mean_size": 29.6}}}, {"quantity": "the principal hyperfine coupling of ⁹¹Zr, for the shell and along the axis where it's largest in HSE06, in MHz", "methods_and_checks": ["These are calculated by DFT in VASP, in HSE06, a dielectric-dependent PBE0, r²SCAN and PBEsol, all at HSE06's static structure, with no spin–orbit coupling. Even in the hybrids, a small isotropic part can be off by tens of per cent or more for that reason, as each record's tests on radicals show. Each cell has one k-point. For the same spin density a coupling goes as 1/S. Against measured couplings, HSE06's median error in size was 7% for nuclei other than transition-metal guests' own, which passed our check, and 39% for those, which missed it: d³ and d⁵ ions were too small, and the d⁷ and d⁸ ions of Co, Ni and Cu too large."], "members": [{"member": "C_O, S = 1/2", "note": "on site 1 of O's 2 kinds (4 Zr at a mean 2.21 Å in the crystal); a small coupling of Zr is rough; never the lowest charge", "HSE06": -89.7, "DD-PBE0": -87.5, "r²SCAN": -85.2, "PBEsol": -73.3}, {"member": "Ca_Zr, S = 1/2", "note": "a small coupling of Zr is rough; never the lowest charge", "HSE06": 13.1, "DD-PBE0": 12.4, "r²SCAN": 12.2, "PBEsol": 9.2}, {"member": "Cl_O, S = 1", "note": "on site 2 of O's 2 kinds (3 Zr at a mean 2.09 Å in the crystal); a small coupling of Zr is rough; the PAW file's error in its metal's a is large", "HSE06": -5.9, "DD-PBE0": -5.82, "r²SCAN": -5.35, "PBEsol": -6.9}, {"member": "Ge_Zr, S = 1/2", "note": "a small coupling of Zr is rough; never the lowest charge", "HSE06": -9.55, "DD-PBE0": -9.86, "r²SCAN": -8.77, "PBEsol": -9.0}, {"member": "Hf_Zr, S = 1/2", "note": "a small coupling of Zr is rough; the PAW file's error in its metal's a is large", "HSE06": -13.9, "DD-PBE0": -14.0, "r²SCAN": -11.6, "PBEsol": -14.2}, {"member": "Mg_Zr, S = 1/2", "note": "a small coupling of Zr is rough; never the lowest charge", "HSE06": 12.4, "DD-PBE0": 11.9, "r²SCAN": 12.0, "PBEsol": 9.44}, {"member": "O_i, S = 1/2", "note": "a small coupling of Zr is rough; never the lowest charge", "HSE06": 17.1, "DD-PBE0": 15.6, "r²SCAN": 15.1, "PBEsol": 13.8}, {"member": "Si_Zr, S = 1/2", "note": "a small coupling of Zr is rough; never the lowest charge", "HSE06": -10.1, "DD-PBE0": -10.2, "r²SCAN": -9.04, "PBEsol": -9.51}, {"member": "Sr_Zr, S = 1/2", "note": "a small coupling of Zr is rough; never the lowest charge", "HSE06": 17.6, "DD-PBE0": 15.5, "r²SCAN": 13.9, "PBEsol": 11.7}, {"member": "v_O, S = 1/2", "note": "on site 1 of O's 2 kinds (4 Zr at a mean 2.21 Å in the crystal); a small coupling of Zr is rough; the PAW file's error in its metal's a is large", "HSE06": 19.3, "DD-PBE0": 19.1, "r²SCAN": 21.2, "PBEsol": 16.4}], "agreement": {"margin": 1.0, "all methods": {"on_each_member's_sign": {"agree": 10, "disagree": 0}, "on_each_pair's_order": {"agree": 42, "disagree": 0, "too_close_to_tell": 3}}, "DD-PBE0 against HSE06": {"on_each_member's_sign": {"agree": 10, "disagree": 0}, "on_each_pair's_order": {"agree": 42, "disagree": 0, "too_close_to_tell": 3}, "mean_difference": -0.323, "mean_absolute_difference_as_percent_of_the_mean_size": 3.7, "mean_absolute_difference_in_changes_between_members_as_percent_of_their_mean_size": 3.8}, "r²SCAN against HSE06": {"on_each_member's_sign": {"agree": 10, "disagree": 0}, "on_each_pair's_order": {"agree": 42, "disagree": 0, "too_close_to_tell": 3}, "mean_difference": 0.409, "mean_absolute_difference_as_percent_of_the_mean_size": 8.7, "mean_absolute_difference_in_changes_between_members_as_percent_of_their_mean_size": 8.6}, "PBEsol against HSE06": {"on_each_member's_sign": {"agree": 10, "disagree": 0}, "on_each_pair's_order": {"agree": 42, "disagree": 0, "too_close_to_tell": 3}, "mean_difference": -0.272, "mean_absolute_difference_as_percent_of_the_mean_size": 18.1, "mean_absolute_difference_in_changes_between_members_as_percent_of_their_mean_size": 18.4}}}]}